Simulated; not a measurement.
{"material": "Ia-3 Lu₂O₃(100) on I222 Ag₂BaSnSe₄(001)", "family": "junctions of semiconductors and insulators", "design": {"substrate": "Ag2BaSnSe4", "film": "Lu2O3", "fit": 1}, "method": "One abrupt interface between two stoichiometric slabs in vacuum, at 0 K, with the film strained to the substrate. Indices are on the axes of each space group's standard setting. Each crystal was relaxed beforehand in r²SCAN+rVV10 in VASP. The learned potential PET-MAD ranked its faces and endings, and with D3 chose the arrangement, and but for magnetic metals and some other magnets set the film's thinning and inner displacements and each slab's far face, which DFT holds as they are. r²SCAN+rVV10 in our DFT code (PAW, 480 eV, dipole correction) relaxed up to 6 Å on each side of the interface, and the same atoms of each slab alone, for up to three pairs of endings. The values are those of the pair with the highest work of separation less the cost of its two cuts, which is the potential's less what the bare slabs gain in DFT. Band edges are those of the unstrained bulk crystals in HSE06, plus any spin–orbit shift from r²SCAN in VASP, lined up by the atoms' potentials in each slab's middle, and followed to the interface along any field there.", "check_against_measurements": {"summary": "The valence offsets were compared with published measurements on 103 pairs, whatever face was measured, and the conduction offsets on 40, many of them derived from measured gaps. They were 0.91 and 0.93 eV off (root mean square). Half of the valence offsets were within 0.38 eV, but 19 missed by over 1 eV, and the worst by 3.9 eV. Sorted afterwards, those with a face that is said to be made neutral by a partly filled plane, or with a warning of a field, did no better than predicting no change, and those with a gap of over 6 eV were about 1.2 eV off. The work and the dipole are unchecked. About a fifth of the library was added after this comparison: most of its magnets, ordered alloys and semimetals, every crystal of over 24 atoms, and those with Pr, Nd or a noble gas.", "properties": {"valence offset": {"bar": "missed, with a mean error in a change of 0.92 eV, against a bar of 0.35 and 1.76 for predicting no change", "least_change_taken_as_resolved": "0.95 eV"}, "conduction offset": {"bar": "missed, with a mean error in a change of 0.70 eV, against a bar of 0.35 and 1.42 for predicting no change", "least_change_taken_as_resolved": "0.95 eV"}}}, "warnings": ["The 4f electrons of Lu are held in the core, as for a trivalent atom, by pslibrary's PAW files with an added f projector that was set by agreement with VASP.", "Only those faces of Lu₂O₃ that have small cells were tried, so it may have one of lower energy.", "Nothing tests how far the two crystals would react in time, or whether this interface could be grown. Other faces, endings or oxygen contents can give very different values."], "caution": "Some of these results are doubtful; see the notes after them.", "substrate": {"formula": "Ag2BaSnSe4", "space_group": "I222", "face": "(001)", "cells_in_the_ending": 1, "outer_planes_before_relaxing": "AgSe₂, BaSn at 1.5 Å, AgSe₂ at 3.0 Å", "on_the_relaxed_bare_face": "each element's outermost atom lies at a depth of 0.0 Å for Se, 0.2 Å for Ag, 1.3 Å for Sn and 1.6 Å for Ba", "hse06_gap_eV": 0.87, "r2scan_rvv10_gap_without_spin_orbit_coupling_eV": 0.39, "spin_orbit_coupling_included": true, "bare_ionisation_energy_eV": 4.88, "bare_electron_affinity_eV": 4.01}, "film": {"formula": "Lu2O3", "space_group": "Ia-3", "face": "(100)", "cells_in_the_ending": 1, "outer_planes_before_relaxing": "O₂, Lu₂ at 1.2 Å, Lu₂ at 1.6 Å, O₆ at 2.4 Å (the cut goes through a plane of O₈, and leaves it partly filled, with O₂)", "on_the_relaxed_bare_face": "each element's outermost atom lies at a depth of 0.0 Å for O and 1.1 Å for Lu", "note": "The lattice lengths are the unstrained crystal's, and the bare levels the strained film's.", "hse06_gap_eV": 5.72, "r2scan_rvv10_gap_without_spin_orbit_coupling_eV": 4.64, "spin_orbit_coupling_included": true, "bare_ionisation_energy_eV": 7.91, "bare_electron_affinity_eV": 2.19}, "fit": "1 cell of Lu₂O₃(100) on 2 of Ag₂BaSnSe₄(001), with [010] along [110], in 106.8 Å² and 256 atoms; the film is strained by +3.3% and −1.4% in the plane and −0.9% along its normal", "values": {"valence_offset_eV": -3.0, "conduction_offset_eV": 1.85, "work_of_separation_J_per_m2": 0.95, "shortest_distance_across_A": 2.26, "interface_dipole_eV": 0.03, "alignment": "straddling (type I), with the lower conduction edge in Ag₂BaSnSe₄ and the higher valence edge in Ag₂BaSnSe₄"}, "standard_errors": {"work_of_separation_J_per_m2": 0.03, "valence_offset_eV": 0.49, "conduction_offset_eV": 0.49, "interface_dipole_eV": 0.51, "shortest_distance_across_A": 0.06}, "definitions": {"valence_offset_eV": "The film's valence edge less the substrate's.", "conduction_offset_eV": "The film's conduction edge less the substrate's.", "work_of_separation_J_per_m2": "The energy to part the interface into two relaxed slabs, with the film still strained.", "shortest_distance_across_A": "The shortest distance between an atom of the substrate and one of the film.", "interface_dipole_eV": "How far joining raises the film's levels against the substrate's, from where a common vacuum level puts them.", "standard_errors": "Rough allowances for tied endings, a field in a slab, charge in r²SCAN's bands or a semimetal's gap on the k-mesh. They aren't statistical, and leave out the method's own error."}, "search": ["the learned potential PET-MAD, with D3's dispersion, relaxed 32 placings of 2 pairs of endings, and has a work of separation of 0.98 J/m² for this one", "Ag₂BaSnSe₄ ends, before relaxing and in one cell of its face, in AgSe₂, BaSn at 1.5 Å, AgSe₂ at 3.0 Å", "Lu₂O₃ ends, before relaxing and in one cell of its face, in O₂, Lu₂ at 1.2 Å, Lu₂ at 1.6 Å, O₆ at 2.4 Å (the cut goes through a plane of O₈, and leaves it partly filled, with O₂)"], "other_endings": ["in the same DFT with Lu₂O₃ ending in O, Lu₂ at 1.2 Å, Lu₂ at 1.6 Å, O₇ at 2.4 Å (the cut goes through a plane of O₈, and leaves it partly filled, with O), which ranks 0.02 J/m² behind: valence offset −2.02 eV, conduction offset +2.82 eV, dipole −0.98 eV and work of separation 1.01 J/m², with a bare ionisation energy of 5.92 eV for Lu₂O₃ and O–Ag nearest across (its joined cell's furthest atom, of Ag, moved 1.95 Å; less sure, for states deep in a bare slab's gap, a rearranged joined cell and the start of a reaction or of mixing)", "another pair of endings ties with the first, in this ranking or in the potential's alone, so its values could have come first"], "bonding": "shortest distance across 2.26 Å (O–Ag, the film's atom first); contacts within 1.17 times their covalent radii and 0.7 Å of both atoms' shortest: O–Ag 1.9 per nm² at 2.26–2.38 Å, O–Ba 1.9 per nm² at 2.51–2.55 Å, Lu–Se 7.5 per nm² at 3.11–3.49 Å, Lu–Ba 0.9 per nm² at 3.89 Å", "structure": {"cell_A": [[7.139, 7.479, 0.0], [-7.139, 7.479, 0.0], [0.0, 0.0, 60.48]], "symbols": "Ag Se Se Ba Sn Se Se Ag Ag Se Se Ba Sn Se Se Ag Ag Se Se Ba Sn Se Se Ag Ag Se Se Ba Sn Se Se Ag Ag Se Se Ba Sn Se Se Ag Ag Se Se Ba Sn Se Se Ag Ag Se Se Ba Sn Se Se Ag Ag Se Se Ba Sn Se Se Ag Ag Se Se Ba Sn Se Se Ag Ag Se Se Ba Sn Se Se Ag Ag Se Se Ba Sn Se Se Ag Ag Se Se Ba Sn Se Se Ag O O Lu Lu Lu Lu O O O O O O O O O O Lu Lu Lu Lu Lu Lu Lu Lu O O O O O O O O O O O O Lu Lu Lu Lu Lu Lu Lu Lu O O O O O O O O O O O O Lu Lu Lu Lu Lu Lu Lu Lu O O O O O O O O O O O O Lu Lu Lu Lu Lu Lu Lu Lu O O O O O O O O O O O O Lu Lu Lu Lu Lu Lu Lu Lu O O O O O O O O O O O O Lu Lu Lu Lu Lu Lu Lu Lu O O O O O O O O O O O O Lu Lu Lu Lu Lu Lu Lu Lu O O O O O O O O O O Lu Lu Lu Lu O O", "substrate_atoms": 96, "positions_from_the_learned_potential_A": [[-0.01, 0.02, 6.98], [-2.0, 8.98, 6.83], [1.98, 6.0, 6.83], [-0.0, 3.74, 8.44], [-3.58, 7.49, 8.15], [4.99, 6.0, 9.7], [-5.0, 8.97, 9.71], [0.0, 0.0, 9.9], [3.57, 3.75, 10.94], [1.46, 5.24, 11.03], [-1.46, 9.72, 11.04], [-3.57, 7.48, 12.47], [0.0, 3.74, 12.47], [1.46, 2.26, 13.92], [-1.46, 12.7, 13.92], [3.57, 3.74, 13.96], [0.0, 0.0, 15.15], [-2.1, 8.96, 15.19], [2.1, 6.0, 15.19], [0.0, 3.74, 16.64], [-3.57, 7.48, 16.64], [5.03, 6.0, 18.1], [-5.03, 8.96, 18.1], [0.0, 0.0, 18.13], [3.57, 3.74, 19.33], [1.46, 5.22, 19.36], [-1.46, 9.74, 19.36], [-3.57, 7.48, 20.82], [0.0, 3.74, 20.82], [1.46, 2.26, 22.27], [-1.46, 12.7, 22.27], [3.57, 3.74, 22.31], [7.14, 7.48, 23.5], [-2.1, 8.96, 23.54], [2.1, 6.0, 23.54], [0.0, 3.74, 24.99], [-3.57, 7.48, 24.99], [5.07, 5.98, 26.38], [-5.06, 9.01, 26.39], [0.02, 7.41, 26.56], [3.52, 3.7, 27.96], [1.36, 5.11, 28.02], [-1.42, 9.81, 27.74], [-3.66, 7.55, 29.11], [-0.18, 3.95, 29.76], [1.2, 3.06, 31.67], [-1.6, 12.81, 30.5], [-3.26, 10.91, 31.16], [-0.01, 7.49, 6.98], [5.14, 8.98, 6.83], [-5.15, 6.0, 6.83], [-0.0, 11.22, 8.44], [3.56, 7.49, 8.15], [-2.15, 6.0, 9.7], [2.14, 8.97, 9.71], [0.0, 7.48, 9.9], [-3.57, 3.75, 10.94], [1.46, 12.72, 11.03], [-1.46, 2.24, 11.04], [3.57, 7.48, 12.47], [0.0, 11.22, 12.47], [1.46, 9.74, 13.92], [-1.46, 5.22, 13.92], [3.57, 11.22, 13.96], [0.0, 7.48, 15.15], [5.03, 8.96, 15.19], [-5.03, 6.0, 15.19], [0.0, 11.22, 16.64], [3.57, 7.48, 16.64], [-2.1, 6.0, 18.1], [2.1, 8.96, 18.1], [0.0, 7.48, 18.13], [3.57, 11.22, 19.33], [1.46, 12.7, 19.36], [-1.46, 2.26, 19.36], [3.57, 7.48, 20.82], [0.0, 11.22, 20.82], [1.46, 9.74, 22.27], [-1.46, 5.22, 22.27], [3.57, 11.22, 22.31], [0.0, 7.48, 23.5], [5.03, 8.96, 23.54], [-5.03, 6.0, 23.54], [0.0, 11.22, 24.99], [3.57, 7.48, 24.99], [-2.09, 5.97, 26.43], [2.08, 8.96, 26.41], [-0.0, 0.03, 26.56], [-3.45, 3.69, 27.8], [1.53, 12.62, 27.68], [-1.34, 2.26, 28.19], [3.56, 7.39, 28.77], [0.01, 11.31, 29.2], [1.7, 9.75, 30.53], [-1.75, 5.49, 30.94], [3.05, 11.69, 31.63], [1.47, 4.15, 53.65], [-1.97, 4.05, 53.65], [-3.47, 3.7, 52.4], [2.96, 4.51, 52.4], [-0.25, 11.58, 52.04], [-0.25, 4.1, 52.52], [-2.33, 11.18, 51.66], [-0.29, 2.11, 51.41], [-0.21, 6.1, 51.41], [1.84, 11.99, 51.65], [3.27, 6.28, 51.34], [3.36, 9.4, 51.34], [-2.23, 4.15, 50.77], [-0.42, 13.27, 50.89], [1.72, 4.05, 50.78], [-0.08, 9.9, 50.89], [1.49, 6.11, 50.13], [5.14, 9.57, 50.13], [1.48, 13.32, 49.94], [-1.98, 9.84, 49.95], [1.84, 9.87, 49.98], [1.19, 2.2, 49.96], [4.8, 5.81, 49.98], [-1.7, 6.0, 49.96], [5.22, 7.64, 49.0], [-3.69, 5.92, 48.98], [1.42, 8.04, 49.0], [-3.95, 9.77, 48.98], [1.24, 11.66, 48.68], [-1.74, 11.5, 48.68], [-0.14, 5.64, 48.6], [-0.36, 2.57, 48.6], [-1.8, 7.98, 48.78], [3.49, 9.92, 48.46], [3.15, 5.76, 48.46], [-5.83, 7.71, 48.78], [-3.82, 7.84, 47.83], [3.32, 7.84, 47.78], [-0.46, 0.62, 47.45], [3.52, 3.87, 47.45], [-0.04, 7.58, 47.45], [-4.02, 4.33, 47.45], [-0.25, 4.1, 47.09], [-0.25, 11.58, 47.07], [-2.26, 3.94, 46.29], [-0.41, 9.47, 46.37], [-0.09, 13.69, 46.37], [1.76, 4.26, 46.29], [1.85, 7.73, 46.21], [4.79, 7.95, 46.21], [-3.87, 6.29, 46.2], [-3.77, 9.39, 46.2], [-2.12, 11.73, 45.83], [-0.4, 6.05, 45.9], [1.63, 11.43, 45.83], [-0.1, 2.15, 45.9], [-5.6, 5.97, 44.88], [-2.03, 9.71, 44.88], [1.54, 5.97, 44.89], [-2.03, 2.23, 44.89], [1.75, 2.5, 44.86], [1.32, 9.44, 44.91], [-2.25, 5.7, 44.86], [5.32, 6.24, 44.91], [-1.94, 7.69, 43.94], [3.47, 5.89, 43.88], [-5.69, 7.99, 43.94], [3.17, 9.79, 43.88], [1.22, 4.21, 43.56], [-1.72, 3.99, 43.56], [-0.2, 13.13, 43.57], [-0.3, 10.03, 43.57], [5.33, 8.0, 43.48], [-3.66, 9.95, 43.4], [-3.98, 5.73, 43.4], [1.31, 7.68, 43.48], [3.32, 7.84, 42.66], [-3.82, 7.84, 42.72], [-0.47, 8.1, 42.35], [-3.59, 3.84, 42.35], [-0.03, 0.1, 42.35], [3.1, 4.36, 42.35], [-0.25, 11.58, 42.04], [-0.25, 4.1, 41.98], [-2.26, 11.42, 41.22], [-0.41, 1.99, 41.3], [-0.09, 6.21, 41.3], [1.76, 11.74, 41.22], [-5.29, 7.73, 41.14], [-2.35, 7.95, 41.14], [3.27, 6.29, 41.12], [3.37, 9.39, 41.13], [-2.12, 4.25, 40.76], [-0.4, 13.53, 40.82], [1.63, 3.95, 40.76], [-0.1, 9.63, 40.82], [1.54, 5.97, 39.81], [-2.03, 2.23, 39.81], [-5.6, 5.97, 39.81], [-2.03, 9.71, 39.81], [1.75, 9.98, 39.79], [1.32, 1.96, 39.84], [4.89, 5.7, 39.78], [-1.82, 6.24, 39.84], [5.2, 7.69, 38.87], [-3.67, 5.89, 38.8], [1.44, 7.99, 38.87], [-3.97, 9.79, 38.8], [1.22, 11.69, 38.49], [-1.72, 11.47, 38.49], [-0.2, 5.65, 38.5], [-0.3, 2.55, 38.5], [-1.81, 8.0, 38.41], [3.48, 9.95, 38.33], [3.16, 5.73, 38.33], [-5.83, 7.68, 38.41], [-3.82, 7.84, 37.6], [3.32, 7.84, 37.61], [-0.46, 0.59, 37.27], [3.52, 3.85, 37.25], [-0.04, 7.6, 37.27], [-4.02, 4.35, 37.24], [-0.25, 4.11, 36.89], [-0.26, 11.59, 36.92], [-2.24, 3.94, 35.91], [-0.42, 9.49, 36.25], [-0.09, 13.67, 36.23], [1.74, 4.27, 35.94], [1.83, 7.74, 36.03], [4.81, 7.92, 36.0], [-3.85, 6.31, 36.07], [-3.79, 9.38, 36.09], [-2.16, 11.78, 35.69], [-0.41, 6.06, 35.72], [1.64, 11.4, 35.71], [-0.09, 2.15, 35.75], [-5.61, 5.88, 34.66], [-2.06, 9.8, 34.68], [1.55, 6.12, 34.71], [5.12, 9.55, 34.72], [1.81, 2.37, 34.7], [1.22, 9.52, 34.71], [-2.33, 5.86, 34.7], [5.35, 6.16, 34.65], [-1.94, 7.75, 33.77], [3.43, 6.21, 33.73], [-5.69, 7.93, 33.82], [3.18, 9.6, 33.87], [-0.16, 13.22, 33.39], [-0.37, 10.01, 33.4], [5.4, 8.15, 33.07], [-3.71, 9.94, 33.37], [-3.93, 5.73, 33.32], [1.17, 7.64, 33.22], [3.24, 7.97, 32.64], [-3.85, 7.89, 32.51], [-0.63, 8.37, 32.16], [-7.01, 7.39, 32.15], [-5.25, 7.24, 31.02], [-2.42, 8.61, 31.06]], "relaxed_positions_A": [[-0.01, 0.02, 6.98], [-2.0, 8.98, 6.83], [1.98, 6.0, 6.83], [-0.0, 3.74, 8.44], [-3.58, 7.49, 8.15], [4.99, 6.0, 9.7], [-5.0, 8.97, 9.71], [0.0, 0.0, 9.9], [3.57, 3.75, 10.94], [1.46, 5.24, 11.03], [-1.46, 9.72, 11.04], [-3.57, 7.48, 12.47], [0.0, 3.74, 12.47], [1.46, 2.26, 13.92], [-1.46, 12.7, 13.92], [3.57, 3.74, 13.96], [0.0, 0.0, 15.15], [-2.1, 8.96, 15.19], [2.1, 6.0, 15.19], [0.0, 3.74, 16.64], [-3.57, 7.48, 16.64], [5.03, 6.0, 18.1], [-5.03, 8.96, 18.1], [0.0, 0.0, 18.13], [3.57, 3.74, 19.33], [1.46, 5.22, 19.36], [-1.46, 9.74, 19.36], [-3.57, 7.48, 20.82], [0.0, 3.74, 20.82], [1.46, 2.26, 22.27], [-1.46, 12.7, 22.27], [3.57, 3.74, 22.31], [7.14, 7.48, 23.5], [-2.1, 8.96, 23.54], [2.1, 6.0, 23.54], [0.0, 3.74, 24.99], [-3.57, 7.48, 24.99], [5.07, 6.0, 26.4], [-5.06, 9.01, 26.39], [0.0, 7.47, 26.56], [3.48, 3.71, 28.07], [1.34, 5.14, 28.06], [-1.46, 9.85, 27.76], [-3.65, 7.53, 29.13], [-0.18, 3.98, 29.82], [1.27, 3.07, 31.65], [-1.62, 12.85, 30.49], [-3.2, 10.85, 31.12], [-0.01, 7.49, 6.98], [5.14, 8.98, 6.83], [-5.15, 6.0, 6.83], [-0.0, 11.22, 8.44], [3.56, 7.49, 8.15], [-2.15, 6.0, 9.7], [2.14, 8.97, 9.71], [0.0, 7.48, 9.9], [-3.57, 3.75, 10.94], [1.46, 12.72, 11.03], [-1.46, 2.24, 11.04], [3.57, 7.48, 12.47], [0.0, 11.22, 12.47], [1.46, 9.74, 13.92], [-1.46, 5.22, 13.92], [3.57, 11.22, 13.96], [0.0, 7.48, 15.15], [5.03, 8.96, 15.19], [-5.03, 6.0, 15.19], [0.0, 11.22, 16.64], [3.57, 7.48, 16.64], [-2.1, 6.0, 18.1], [2.1, 8.96, 18.1], [0.0, 7.48, 18.13], [3.57, 11.22, 19.33], [1.46, 12.7, 19.36], [-1.46, 2.26, 19.36], [3.57, 7.48, 20.82], [0.0, 11.22, 20.82], [1.46, 9.74, 22.27], [-1.46, 5.22, 22.27], [3.57, 11.22, 22.31], [0.0, 7.48, 23.5], [5.03, 8.96, 23.54], [-5.03, 6.0, 23.54], [0.0, 11.22, 24.99], [3.57, 7.48, 24.99], [-2.08, 5.98, 26.42], [2.09, 8.98, 26.39], [0.03, -0.0, 26.55], [-3.44, 3.72, 27.8], [1.54, 12.61, 27.68], [-1.35, 2.29, 28.24], [3.54, 7.44, 28.79], [0.0, 11.32, 29.23], [1.65, 9.72, 30.54], [-1.77, 5.43, 31.1], [2.9, 11.7, 31.67], [1.47, 4.15, 53.58], [-1.97, 4.05, 53.57], [-3.47, 3.7, 52.32], [2.96, 4.51, 52.32], [-0.25, 11.58, 51.96], [-0.25, 4.1, 52.44], [-2.33, 11.18, 51.58], [-0.29, 2.11, 51.33], [-0.21, 6.1, 51.33], [1.84, 11.99, 51.58], [3.27, 6.28, 51.26], [3.36, 9.4, 51.27], [-2.23, 4.15, 50.69], [-0.43, 13.26, 50.81], [1.72, 4.05, 50.7], [-0.08, 9.9, 50.82], [1.49, 6.11, 50.05], [5.14, 9.57, 50.05], [1.48, 13.32, 49.87], [-1.98, 9.84, 49.87], [1.84, 9.87, 49.91], [1.19, 2.2, 49.88], [4.8, 5.81, 49.9], [-1.7, 6.0, 49.88], [5.22, 7.64, 48.92], [-3.69, 5.92, 48.9], [1.42, 8.04, 48.92], [-3.95, 9.77, 48.9], [1.24, 11.66, 48.61], [-1.74, 11.5, 48.61], [-0.14, 5.63, 48.52], [-0.36, 2.57, 48.52], [-1.8, 7.98, 48.7], [3.49, 9.92, 48.39], [3.15, 5.76, 48.39], [-5.83, 7.7, 48.7], [-3.82, 7.84, 47.75], [3.32, 7.84, 47.7], [-0.46, 0.62, 47.37], [3.52, 3.87, 47.37], [-0.04, 7.58, 47.37], [-4.02, 4.33, 47.37], [-0.25, 4.1, 47.01], [-0.25, 11.58, 47.0], [-2.26, 3.94, 46.21], [-0.41, 9.47, 46.29], [-0.09, 13.69, 46.29], [1.76, 4.26, 46.21], [1.85, 7.73, 46.13], [4.79, 7.95, 46.13], [-3.87, 6.29, 46.12], [-3.77, 9.39, 46.12], [-2.12, 11.73, 45.75], [-0.4, 6.05, 45.82], [1.63, 11.43, 45.76], [-0.1, 2.15, 45.82], [-5.6, 5.97, 44.81], [-2.03, 9.71, 44.81], [1.54, 5.97, 44.81], [-2.03, 2.23, 44.81], [1.75, 2.5, 44.78], [1.32, 9.44, 44.84], [-2.25, 5.7, 44.78], [5.32, 6.24, 44.84], [-1.94, 7.69, 43.86], [3.47, 5.89, 43.8], [-5.69, 7.99, 43.86], [3.17, 9.79, 43.8], [1.22, 4.21, 43.49], [-1.72, 3.99, 43.49], [-0.2, 13.13, 43.5], [-0.3, 10.03, 43.5], [5.33, 7.99, 43.4], [-3.66, 9.95, 43.32], [-3.98, 5.73, 43.32], [1.31, 7.68, 43.4], [3.32, 7.84, 42.58], [-3.82, 7.84, 42.64], [-0.47, 8.1, 42.27], [-3.59, 3.84, 42.27], [-0.03, 0.1, 42.27], [3.1, 4.36, 42.27], [-0.25, 11.58, 41.96], [-0.25, 4.1, 41.9], [-2.26, 11.42, 41.14], [-0.41, 1.99, 41.22], [-0.09, 6.21, 41.22], [1.76, 11.73, 41.14], [-5.29, 7.73, 41.06], [-2.35, 7.95, 41.06], [3.27, 6.29, 41.05], [3.37, 9.39, 41.05], [-2.12, 4.25, 40.68], [-0.4, 13.53, 40.75], [1.63, 3.95, 40.68], [-0.1, 9.63, 40.75], [1.54, 5.97, 39.74], [-2.03, 2.23, 39.73], [-5.6, 5.97, 39.74], [-2.03, 9.71, 39.74], [1.75, 9.98, 39.71], [1.32, 1.96, 39.76], [4.89, 5.7, 39.71], [-1.82, 6.24, 39.77], [5.2, 7.69, 38.79], [-3.67, 5.89, 38.73], [1.44, 7.99, 38.79], [-3.97, 9.79, 38.73], [1.22, 11.69, 38.42], [-1.72, 11.47, 38.42], [-0.2, 5.65, 38.42], [-0.3, 2.55, 38.42], [-1.81, 7.99, 38.33], [3.48, 9.95, 38.25], [3.16, 5.73, 38.25], [-5.83, 7.68, 38.33], [-3.82, 7.84, 37.55], [3.32, 7.84, 37.56], [-0.46, 0.6, 37.21], [3.53, 3.85, 37.19], [-0.04, 7.59, 37.21], [-4.03, 4.35, 37.18], [-0.25, 4.1, 36.82], [-0.25, 11.59, 36.86], [-2.24, 3.95, 35.87], [-0.41, 9.49, 36.2], [-0.1, 13.67, 36.18], [1.75, 4.26, 35.89], [1.82, 7.74, 36.0], [4.82, 7.93, 35.97], [-3.86, 6.3, 36.04], [-3.77, 9.38, 36.05], [-2.14, 11.76, 35.65], [-0.4, 6.04, 35.68], [1.63, 11.41, 35.66], [-0.09, 2.15, 35.69], [-5.61, 5.9, 34.65], [-2.05, 9.78, 34.66], [1.56, 6.12, 34.69], [5.12, 9.55, 34.69], [1.83, 2.36, 34.67], [1.23, 9.51, 34.69], [-2.33, 5.85, 34.67], [5.36, 6.17, 34.64], [-1.95, 7.73, 33.76], [3.44, 6.23, 33.77], [-5.67, 7.93, 33.79], [3.19, 9.55, 33.86], [-0.15, 13.25, 33.39], [-0.36, 9.96, 33.39], [5.41, 8.14, 33.06], [-3.69, 9.9, 33.37], [-3.94, 5.74, 33.33], [1.19, 7.63, 33.2], [3.27, 7.94, 32.64], [-3.83, 7.86, 32.52], [-0.61, 8.34, 32.17], [-7.0, 7.39, 32.15], [-5.23, 7.23, 31.05], [-2.4, 8.6, 31.08]], "largest_force_eV_per_A": 0.022}, "notes_on_the_results": {"known_limit": "Where our DFT code holds a lanthanide's 4f shell in the core, it uses pslibrary's PAW files with an added f projector. That projector was set by agreement with VASP, so a repeat in VASP isn't wholly independent. ", "warnings": ["Alone, the slab of Lu₂O₃ has states deep in its gap, as a face that isn't fully reconstructed does. Its bare levels, the dipole and the work may therefore be far from a real surface's, and so may the line-up where the crystals hardly bond.", "The joined cell has rearranged, moving an atom of Se in Ag₂BaSnSe₄ by 1.3 Å, and another search could end elsewhere."]}, "run_times": ["structure search with the learned potential PET-MAD and D3 (256 atoms): 585 s on 16 vCPUs (Intel Xeon).", "r²SCAN+rVV10 potentials and edges of a bulk crystal in our DFT code (8 atoms): 8 s on 16 vCPUs (AMD EPYC).", "HSE06 band edges of a bulk crystal in our DFT code (8 atoms): 16 s on 16 vCPUs (AMD EPYC).", "r²SCAN+rVV10 potentials and edges of a bulk crystal in our DFT code (40 atoms): 13 s on 16 vCPUs (AMD EPYC).", "HSE06 band edges of a bulk crystal in our DFT code (40 atoms): 102 s on 60 vCPUs (AMD EPYC).", "r²SCAN+rVV10 relaxation of a slab in our DFT code, 3 runs (256 atoms): 3,838 to 4,992 s each on 60 vCPUs (AMD EPYC, Intel Xeon).", "r²SCAN+rVV10 single point of a slab in our DFT code, 2 runs (256 atoms): 885 to 983 s each on 60 vCPUs (AMD EPYC).", "r²SCAN+rVV10 relaxation of a slab in our DFT code (96 atoms): 141 s on 16 vCPUs (AMD EPYC).", "r²SCAN+rVV10 single point of a slab in our DFT code (96 atoms): 101 s on 16 vCPUs (AMD EPYC).", "r²SCAN+rVV10 relaxation of a slab in our DFT code, 2 runs (160 atoms): 752 to 819 s each on 16 vCPUs (AMD EPYC).", "r²SCAN+rVV10 single point of a slab in our DFT code, 2 runs (160 atoms): 273 to 346 s each on 16 vCPUs (AMD EPYC)."]}